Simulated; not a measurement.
{"material": "amorphous Si₂₀Ge₁₄Sb₁₀S₄₅.₉Se₁₀.₁", "family": "chalcogenide glasses", "design": {"Ge": 14, "As": 0, "Sb": 10, "Si": 20, "Ga": 0, "chalcogens": {"S": 82, "Se": 18}}, "nominal_atomic_percent": {"Si": 20, "Ge": 14, "Sb": 10, "S": 45.92, "Se": 10.08}, "method": "One small cell of this glass, which a learned potential quenched from the melt. r²SCAN-D3 in the DFT code relaxed the atoms without spin, in a cell whose volume the potential had set, and HSE06 was run on the result. A gap lies between a cell's highest filled and lowest empty levels at Γ. The gap without tail states leaves about four orbitals per hundred atoms out of each band. The formation energy is from the elements' crystals, with no correction. The quench is many orders of magnitude faster than any real melt's, and the glass has no hydrogen or pores, so a deposited film may be denser or lighter. This composition may crystallise or unmix when it is really melted. In tests r²SCAN-D3 lowered the potential's resting cells by 20 to 75 meV/atom, so the potential's structures are approximate.", "check_against_measurements": "None of these values has been checked against measurements.", "atoms_in_the_cell": {"Ge": 11, "S": 37, "Sb": 8, "Se": 8, "Si": 16}, "shows_crystalline_order": false, "formation_energy_ev_per_atom": -0.405, "r2scan_gap_ev": 0.883, "r2scan_gap_without_tail_states_ev": 1.838, "hse06_gap_ev": 1.249, "hse06_gap_without_tail_states_ev": 2.239, "relaxation": {"converged": true, "steps": 26, "energy_change_ev": -2.476, "largest_force_left_ev_per_angstrom": 0.039}, "structure_from_the_learned_potential": {"cubic_cell_side_angstrom": 13.433, "positions_angstrom": {"Ge": [[4.736, 8.044, 1.649], [4.694, 8.647, 12.642], [6.598, 11.19, 1.922], [6.429, 9.037, 3.163], [1.105, 6.78, 1.866], [3.743, 2.958, 4.987], [7.147, 8.287, 12.541], [9.657, 13.348, 6.431], [7.109, 2.03, 0.29], [13.288, 9.478, 0.192], [2.407, 10.551, 1.257]], "S": [[8.387, 9.783, 11.334], [11.993, 11.995, 2.609], [11.12, 1.638, 0.817], [8.224, 0.305, 12.579], [3.622, 6.314, 9.334], [11.496, 13.398, 11.511], [5.997, 3.201, 4.746], [12.553, 12.565, 5.958], [5.574, 3.655, 8.231], [12.617, 8.191, 2.135], [11.794, 5.196, 0.292], [10.737, 9.516, 4.779], [13.401, 1.358, 3.371], [3.869, 8.229, 6.325], [9.945, 7.202, 7.362], [12.977, 7.147, 5.48], [6.239, 8.536, 8.873], [10.046, 1.053, 4.396], [5.45, 11.208, 6.449], [6.694, 6.357, 6.083], [1.087, 7.424, 12.926], [6.121, 12.005, 9.742], [10.057, 3.149, 11.283], [9.783, 6.142, 4.288], [4.26, 5.324, 13.028], [8.666, 3.893, 6.795], [0.896, 13.332, 0.221], [0.166, 2.702, 11.983], [0.102, 2.611, 6.511], [8.607, 10.823, 8.036], [7.311, 6.359, 11.351], [12.466, 5.604, 10.587], [2.394, 3.223, 9.18], [6.535, 3.119, 11.749], [0.686, 0.332, 8.716], [2.683, 8.575, 2.554], [10.719, 1.264, 8.012]], "Sb": [[4.749, 5.347, 2.01], [8.409, 8.204, 1.506], [13.158, 9.331, 4.315], [4.782, 11.207, 13.335], [4.619, 1.057, 1.082], [2.899, 2.953, 2.43], [6.48, 0.19, 2.976], [2.154, 7.815, 8.041]], "Se": [[2.225, 12.025, 3.181], [3.424, 1.058, 6.393], [8.869, 10.751, 1.287], [2.963, 4.994, 5.977], [7.274, 5.027, 1.353], [11.323, 8.615, 12.346], [3.036, 10.021, 9.105], [7.363, 0.716, 6.983]], "Si": [[4.758, 9.573, 7.677], [7.286, 10.212, 9.619], [6.92, 12.099, 7.744], [12.534, 6.723, 12.403], [12.675, 1.033, 12.916], [6.593, 4.26, 6.474], [10.058, 1.288, 12.411], [3.645, 4.599, 8.099], [10.895, 7.536, 5.474], [0.414, 13.023, 2.277], [11.871, 0.08, 4.148], [1.737, 1.872, 7.681], [6.349, 4.994, 12.659], [11.913, 4.033, 11.921], [12.626, 0.833, 7.29], [8.782, 5.905, 6.151]]}}, "structure_relaxed_by_dft": {"cubic_cell_side_angstrom": 13.433, "positions_angstrom": {"Ge": [[5.123, 8.457, 1.523], [4.65, 8.669, 12.513], [7.054, 10.997, 2.292], [6.892, 8.718, 3.286], [1.356, 6.976, 1.536], [3.717, 2.972, 5.047], [7.093, 8.326, 12.365], [9.89, 12.765, 6.183], [6.599, 2.148, 0.326], [13.216, 9.738, 13.407], [2.667, 10.63, 1.15]], "S": [[8.216, 9.647, 10.828], [12.426, 12.079, 2.63], [11.455, 2.081, 1.155], [8.338, 0.686, 0.104], [3.271, 6.319, 9.4], [11.401, 0.068, 12.058], [5.947, 3.357, 4.885], [12.771, 12.495, 5.968], [5.45, 3.827, 8.351], [12.812, 8.304, 1.985], [11.906, 5.482, 0.293], [10.837, 9.452, 4.756], [0.336, 1.467, 3.551], [3.023, 8.219, 6.347], [10.177, 7.124, 7.372], [13.114, 7.081, 5.294], [5.53, 8.584, 8.876], [10.374, 1.035, 4.486], [4.755, 10.957, 6.182], [6.808, 6.478, 6.237], [1.038, 7.746, 12.631], [6.086, 12.09, 9.187], [9.969, 3.31, 11.683], [9.826, 6.034, 4.342], [4.294, 5.337, 13.083], [8.629, 3.883, 6.963], [1.138, 0.225, 0.289], [0.146, 2.856, 11.945], [13.2, 2.531, 6.77], [8.079, 10.313, 7.36], [7.407, 6.217, 11.345], [12.335, 5.658, 10.516], [2.244, 3.191, 9.222], [6.354, 2.943, 11.654], [0.702, 0.212, 8.834], [2.881, 8.606, 2.446], [10.558, 0.54, 8.146]], "Sb": [[4.941, 5.36, 2.058], [8.695, 8.295, 1.175], [13.231, 9.339, 4.22], [5.206, 11.131, 0.247], [4.74, 0.673, 1.775], [3.216, 3.063, 2.422], [7.224, 0.126, 3.281], [1.563, 7.77, 8.276]], "Se": [[2.653, 12.207, 3.153], [3.201, 1.042, 6.349], [9.172, 10.857, 1.17], [2.779, 4.932, 6.011], [7.298, 4.457, 1.22], [11.294, 8.803, 12.057], [2.365, 10.094, 9.114], [7.139, 0.192, 6.0]], "Si": [[4.047, 9.556, 7.647], [6.97, 10.109, 9.21], [6.506, 11.738, 7.119], [12.462, 6.927, 12.237], [12.802, 1.271, 13.135], [6.578, 4.401, 6.643], [10.165, 1.582, 12.938], [3.45, 4.604, 8.172], [11.02, 7.44, 5.429], [0.8, 13.208, 2.352], [12.212, 0.143, 4.201], [1.552, 1.846, 7.742], [6.304, 4.89, 12.493], [11.912, 4.192, 12.015], [12.521, 0.626, 7.486], [8.862, 5.88, 6.245]]}}, "run_times": ["a learned potential's quench at 0.5 K/ps in LAMMPS, 4 melts to a run, 4 runs (399 to 401 atoms): 5,370 to 5,612 s each on 4 vCPUs (AMD EPYC).", "a learned potential's quench of 6 small cells in LAMMPS (80 atoms): 194 s on 4 vCPUs (AMD EPYC).", "r²SCAN-D3 relaxation, 6 runs (79 to 81 atoms): 52 to 640 s each on 16 vCPUs (Intel Xeon).", "r²SCAN-D3 single point, 6 runs (79 to 81 atoms): 8 to 12 s each on 16 vCPUs (AMD EPYC, Intel Xeon).", "HSE06 single point, 6 runs (79 to 81 atoms): 20 to 44 s each on 16 vCPUs (AMD EPYC, Intel Xeon)."]}